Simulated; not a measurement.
{"material": "amorphous Sb₁₃As₁₁Si₆S₅₃.₉Se₁₆.₁", "family": "chalcogenide glasses", "design": {"Ge": 0, "As": 11, "Sb": 13, "Si": 6, "Ga": 0, "chalcogens": {"S": 77, "Se": 23}}, "nominal_atomic_percent": {"Sb": 13, "As": 11, "Si": 6, "S": 53.9, "Se": 16.1}, "method": "One small cell of this glass. Two learned potentials were used, both NEPs fitted to r²SCAN-D3. The second is the first, fitted further with 1,739 structures of Sb with S, Se or Te. The second quenched this cell from the melt, at the density of its own larger glasses. The first's quench, which is also among the runs, only gave the glass's own record its density. r²SCAN-D3 in the DFT code relaxed the atoms without spin, with the volume held, and HSE06 was run on the result. A gap lies between a cell's highest filled and lowest empty levels at Γ. The gap without tail states leaves about four orbitals per hundred atoms out of each band. The formation energy is from the elements' crystals, with no correction. The quench is many orders of magnitude faster than any real melt's, and the glass has no hydrogen or pores, so a deposited film may be denser or lighter. This composition may crystallise or unmix when it is really melted. The potentials' structures are approximate, which can leave the gaps a little too narrow, and the second's haven't been compared with measurements. No glass with Sb and without Ge was compared with measurements.", "check_against_measurements": "None of these values has been checked against measurements.", "atoms_in_the_cell": {"As": 8, "S": 43, "Sb": 10, "Se": 13, "Si": 5}, "shows_crystalline_order": false, "formation_energy_ev_per_atom": -0.177, "r2scan_gap_ev": null, "r2scan_gap_without_tail_states_ev": 2.037, "hse06_gap_ev": null, "hse06_gap_without_tail_states_ev": 2.621, "relaxation": {"converged": true, "largest_force_left_ev_per_angstrom": 0.05}, "structure_from_the_learned_potential": {"cubic_cell_side_angstrom": 13.027, "positions_angstrom": {"As": [[11.219, 8.954, 5.156], [3.797, 12.168, 0.895], [6.369, 1.446, 1.483], [3.402, 9.685, 7.344], [11.833, 2.559, 8.126], [9.216, 4.025, 3.693], [8.891, 10.442, 1.868], [1.873, 8.73, 3.057]], "S": [[8.966, 7.457, 0.484], [7.694, 5.6, 3.354], [12.027, 10.089, 8.821], [2.583, 10.849, 5.525], [4.665, 6.789, 3.772], [0.363, 3.654, 11.125], [9.573, 6.463, 5.971], [5.506, 12.086, 12.38], [2.673, 6.627, 3.439], [12.25, 3.439, 2.191], [4.597, 3.969, 11.029], [12.282, 2.677, 5.922], [10.315, 0.492, 2.865], [6.609, 8.693, 10.587], [1.095, 0.001, 7.243], [6.437, 3.651, 0.893], [4.194, 1.075, 5.853], [1.748, 5.425, 0.635], [7.806, 5.136, 11.278], [11.0, 12.467, 6.087], [12.321, 10.654, 0.182], [9.866, 1.6, 8.619], [2.144, 12.62, 12.462], [2.694, 7.646, 6.813], [8.081, 7.12, 4.699], [5.587, 7.196, 9.635], [7.411, 13.004, 6.837], [6.775, 9.588, 1.775], [11.83, 6.495, 12.004], [3.199, 4.363, 6.03], [4.136, 1.202, 1.831], [12.096, 10.449, 3.627], [3.546, 10.025, 3.921], [0.812, 0.423, 3.935], [7.117, 1.688, 10.981], [9.943, 8.43, 2.011], [8.804, 9.242, 7.752], [4.429, 0.011, 9.322], [8.727, 10.805, 4.109], [12.398, 7.196, 4.373], [10.978, 5.681, 4.708], [6.978, 7.759, 0.858], [3.701, 2.209, 11.697]], "Sb": [[5.999, 12.884, 4.796], [5.338, 1.966, 7.814], [12.498, 0.984, 1.907], [8.934, 1.869, 6.329], [1.349, 10.328, 11.889], [6.977, 10.443, 8.81], [4.722, 6.343, 6.229], [10.224, 8.577, 9.603], [3.572, 6.684, 12.657], [11.052, 4.37, 11.004]], "Se": [[11.266, 4.955, 8.502], [6.89, 2.092, 3.746], [3.267, 3.664, 8.09], [9.274, 10.3, 11.394], [2.096, 6.876, 10.539], [10.231, 3.938, 1.502], [7.119, 3.721, 6.628], [12.846, 9.004, 7.09], [0.495, 1.055, 9.08], [2.865, 9.069, 0.718], [11.107, 11.729, 11.674], [7.085, 5.588, 9.245], [5.695, 9.567, 6.658]], "Si": [[0.722, 5.612, 11.835], [10.577, 11.823, 4.112], [5.199, 0.744, 11.125], [6.537, 3.552, 11.815], [12.753, 0.628, 5.724]]}}, "structure_relaxed_by_dft": {"cubic_cell_side_angstrom": 13.027, "positions_angstrom": {"As": [[11.603, 8.915, 4.643], [3.951, 11.999, 0.971], [6.34, 1.486, 1.518], [3.376, 9.838, 7.247], [11.714, 2.383, 8.588], [9.752, 4.189, 3.975], [8.922, 10.509, 1.523], [1.783, 8.488, 2.708]], "S": [[8.868, 7.247, 0.655], [7.835, 5.387, 3.883], [12.398, 9.912, 8.84], [2.541, 10.811, 5.304], [4.946, 7.358, 3.916], [0.032, 3.538, 11.702], [9.236, 6.385, 6.445], [5.698, 12.104, 12.568], [3.298, 6.708, 2.935], [12.754, 3.698, 3.168], [4.214, 3.641, 10.799], [12.284, 2.583, 6.389], [10.499, 0.647, 2.605], [6.627, 9.113, 10.587], [1.047, 12.711, 7.4], [6.291, 3.613, 0.679], [3.883, 1.142, 5.812], [1.447, 5.804, 0.749], [7.376, 5.096, 11.022], [10.926, 12.457, 5.935], [12.916, 9.737, 12.714], [9.684, 1.41, 8.719], [2.213, 12.45, 12.608], [2.836, 7.688, 7.038], [8.292, 7.199, 4.821], [5.28, 7.702, 10.004], [7.293, 0.02, 6.644], [6.893, 9.586, 1.187], [11.495, 6.526, 11.878], [3.152, 4.645, 5.548], [4.131, 1.041, 1.957], [12.24, 10.633, 3.282], [3.232, 10.072, 3.571], [0.951, 0.541, 4.174], [6.865, 1.561, 10.75], [10.136, 8.537, 1.638], [8.916, 9.923, 7.419], [4.447, 12.164, 9.419], [8.806, 10.951, 3.801], [0.454, 7.704, 4.453], [10.848, 5.593, 5.469], [7.173, 7.596, 1.73], [3.453, 1.792, 11.488]], "Sb": [[5.734, 0.056, 4.716], [4.834, 2.109, 7.832], [12.821, 1.431, 2.207], [8.706, 2.017, 6.524], [1.95, 10.242, 11.422], [6.808, 10.979, 8.848], [4.735, 6.385, 6.201], [10.061, 8.814, 9.111], [3.448, 6.52, 12.483], [10.721, 4.265, 11.309]], "Se": [[11.118, 4.716, 8.779], [6.718, 2.296, 3.75], [3.016, 4.003, 7.663], [9.557, 10.241, 11.316], [1.82, 6.625, 10.45], [11.166, 4.794, 2.077], [6.773, 3.668, 7.022], [12.946, 9.16, 6.809], [12.759, 12.278, 9.094], [3.461, 9.056, 0.121], [11.567, 11.3, 11.885], [6.369, 5.941, 9.183], [5.735, 9.771, 6.801]], "Si": [[0.41, 5.628, 11.946], [10.673, 11.978, 3.873], [5.045, 0.379, 10.994], [6.188, 3.403, 11.59], [12.752, 0.563, 5.914]]}}, "notes_on_the_results": {"why_null": "Values of r2scan_gap_ev and hse06_gap_ev that aren't known to be sound are left out."}, "run_times": ["the first learned potential's quench at 0.5 K/ps in LAMMPS, 4 melts to a run, 4 runs (399 to 401 atoms): 5,853 to 6,442 s each on 4 vCPUs (AMD EPYC).", "the second learned potential's quench at 0.5 K/ps in LAMMPS, 16 melts to a run: 7,952 s on 16 vCPUs (AMD EPYC).", "the second learned potential's quench of small cells in LAMMPS, 6 cells to a run: 111 s on 8 vCPUs (AMD EPYC).", "r²SCAN-D3 relaxation of the atoms in the DFT code, 6 cells to a run: 456 s on 16 vCPUs (Intel Xeon).", "HSE06 single point, 6 cells to a run: 186 s on 16 vCPUs (Intel Xeon).", "r²SCAN-D3 single point, 6 cells to a run: 146 s on 16 vCPUs (Intel Xeon)."]}